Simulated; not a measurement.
{"material": "A monolayer of ZrOI₂, of NbOI₂'s type, with 180° walls", "method": "Plane-wave PAW DFT in VASP, with static nuclei and no spin or spin–orbit coupling, for a free-standing layer. The layer's type of structure is assumed, and it may never have been made in that form. The FFT grids are set by hand, so that compared runs share them, and VASP warns wherever one is under its accurate size.", "definitions": "The layer has metal–oxygen chains along x, which halogens bridge along y, in a rectangular cell of 8 atoms. Its polar shift is the metals' along x, from midway between their oxygens. The pairing is the difference between the long and short metal–metal distances along y.", "known_errors": ["These walls weren't checked against measurements. Their energy follows the depth of the polar well, which differs widely between the methods."], "notes_on_the_results": {"doubts": ["No result for r²SCAN+rVV10: The layer has no polar well, and so no wall.", "No result for PBEsol: The layer has no polar well, and so no wall.", "No result for LDA: The layer has no polar well, and so no wall."]}, "run_times": ["r²SCAN+rVV10 relaxation in VASP, 4 runs (8 atoms): 250 to 1,976 s each on 16 vCPUs (AMD EPYC, Intel Xeon).", "PBEsol relaxation in VASP, 3 runs (8 atoms): 170 to 1,825 s each on 8 vCPUs (AMD EPYC, Intel Xeon).", "LDA relaxation in VASP, 2 runs (8 atoms): 159 to 1,294 s each on 8 vCPUs (AMD EPYC, Intel Xeon)."]}